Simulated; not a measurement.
{"property": "the segregation of a surface solute to a step, and its effect on the step's energy", "crystal": "bcc W", "terrace": "(110)", "step": "the step along [1-11]", "guest": "Cu", "series": ["Solutes at the step along [1-11] on W(110), by the guest", "Cu as a solute at steps, by the surface and its step"], "method": "Plane-wave PAW DFT in VASP 6.6.1, in r²SCAN+rVV10, PBEsol and RPBE, with the datasets Cu and W_sv (made for PBE), a cutoff of 400 eV and 0.3 eV of first-order Methfessel–Paxton smearing, from which the energies are extrapolated to none. In rVV10, b is 11.95. PBEsol relaxed the atoms, keeping their symmetry, until no force passed 0.014 eV/Å, with rough real-space projectors and 8 k-points in the whole zone. Each method's energy is a single point on that structure, stretched to the method's own bulk lattice, on 18 k-points in PBEsol and as dense a mesh in the others. The runs have no spin. There is no spin–orbit, zero-point or thermal term. No reconstruction was tried, though some real faces and edges have one. The slab is a (5 4 -1) vicinal face of 69 atoms, about 5 layers thick with its lowest 33 atoms held, whose terraces are 11.6 Å wide. It has one guest in each 8.2 Å along the steps. All sites share that cell and k-mesh, and the single points have a dipole correction.", "definitions": "The guest took the place of one W atom in the top layer: in the terrace's middle, in the step's edge, or in its foot, which is the lower terrace's first bare row. It was also added against the step, where the next row would begin, and in each sort of hollow in the terrace's middle. Those slabs have one more W atom, which is counted at the bulk metal's energy, as if it came from a kink. Deeper sites, kinks and pairs of guests weren't tried, and any of them may lie lower. The binding is the lowest energy in the terrace's middle less the lowest at the step, so a positive one means that the guest gathers at steps. The ratio of occupancies is the Boltzmann factor of that alone, for dilute guests in equilibrium. The change in the step's energy is for moving one guest from the terraces to each 8.2 Å of step. Distances are PBEsol's, with the edge and the terrace's plane taken at the unrelaxed sites, and neighbours' coordinates are along the step, across it towards the lower terrace, and up from the terrace. A change in the work function is from the clean slab's, is converged only to about 0.04 eV, and is left out where a run's density hadn't settled enough for that.", "known_errors": "This method missed our check against 30 observations of whether a guest gathers at steps, which asked it to beat always guessing steps. The sign of r²SCAN+rVV10's binding was right in 27 of the 29 that it was run on, and PBEsol's and RPBE's in 28 of 30, exactly as many as by that guess. Every wrong sign was that of a binding within about 0.06 eV of zero, and r²SCAN+rVV10's for Fe in Pt compared unlike magnetic states. The test is weak: only two of the observed guests stay on terraces, several were seen as rows and not as single atoms, and it doesn't test the binding's size. Those counts are for our usual k-mesh. On a denser one, r²SCAN+rVV10's binding of S on Cu(100) goes from just under zero to 0.02 eV, which makes that sign wrong too. The cell's size is the largest numerical error that we found. In PBEsol tests of guests on Cu, Mo and Ru, terraces about 1.5 times as wide moved the binding by 0.01 to 0.12 eV, which is 5 to 40% of those over 0.1 eV. From five to seven layers, that of Cu in Mo ranged from 0.30 to 0.35 eV. From five to eight, that of In in Cu fell from 0.13 to 0.09 eV, though on a denser k-mesh only from 0.11 to 0.10. Denser meshes moved four guests' bindings by at most 0.02 eV (17%), but that of S on a thinner slab of Cu(100) from 0.03 to 0.06 eV. For 40 guests on Cu and Ag that we chose for their sensitivity to the mesh, one 1.4 times as dense each way as our usual one moved the bindings by a median of 0.03 eV and by at most 0.05 eV, and those over 0.1 eV by 4 to 30%. On Al, a mesh 1.7 times as dense each way as our usual one moved them by up to 0.05 eV, which took that of Ag from 0.25 to 0.20 eV (20%). Relaxing in each method moved those of In and O on Cu, which have no spin, by under 0.01 eV (5%). In r²SCAN+rVV10 it lowered that of Mo in Cu, whose moment differs between methods, by 0.03 eV (19%). Randomly moved starts found no lower site in four cases.", "binding_to_the_step_eV": {"r²SCAN+rVV10": 0.54, "PBEsol": 0.54, "RPBE": 0.4}, "agreement": "The methods agree on its sign, and their range is 28% of their mean.", "energies_relative_to_that_in_the_terrace_eV": {"in the edge": {"r²SCAN+rVV10": -0.5, "PBEsol": -0.47, "RPBE": -0.45}, "in the foot": {"r²SCAN+rVV10": 0.72, "PBEsol": 0.69, "RPBE": 0.67}, "added against the step": {"r²SCAN+rVV10": -0.68, "PBEsol": -0.66, "RPBE": -0.69}, "added on the terrace": {"r²SCAN+rVV10": -0.14, "PBEsol": -0.12, "RPBE": -0.29}}, "lowest_at_the_step": {"r²SCAN+rVV10": "added against the step", "PBEsol": "added against the step", "RPBE": "added against the step"}, "check_of_the_k_mesh": "On the relaxations' mesh, which is about 1.5 times as coarse each way, PBEsol's binding changes by +12 meV (2%), and its energies relative to the terrace by up to 35 meV. The values' own mesh usually errs by much less.", "log10_of_the_ratio_of_the_best_step_site's_occupancy_to_the_best_terrace_site's": {"25 °C": {"r²SCAN+rVV10": 9.1, "PBEsol": 9.1, "RPBE": 6.8}, "200 °C": {"r²SCAN+rVV10": 5.7, "PBEsol": 5.8, "RPBE": 4.3}, "400 °C": {"r²SCAN+rVV10": 4.0, "PBEsol": 4.0, "RPBE": 3.0}}, "change_in_the_step's_energy_at_this_coverage_meV_per_ang": {"r²SCAN+rVV10": -65, "PBEsol": -66, "RPBE": -48}, "clean_step_energy_from_thicker_slabs_meV_per_ang": {"r²SCAN+rVV10": 220, "PBEsol": 209, "RPBE": 180}, "sites": [{"site": 1, "place": "in the terrace", "nearest_atoms": "4 W beneath the surface at 2.66 to 3.07 Å and 6 W of the terrace at 2.74 to 3.13 Å", "above_the_terrace's_plane_ang": -0.12, "energy_relative_to_that_in_the_terrace_eV": {"r²SCAN+rVV10": 0.0, "PBEsol": 0.0, "RPBE": 0.0}, "change_in_the_work_function_eV": {"PBEsol": -0.01}, "neighbours_from_the_guest_ang": ["W 0.92 -1.28 -2.14", "W -0.90 1.30 -2.15", "W 0.98 2.56 0.02", "W -0.91 -2.59 0.02", "W -2.78 -0.01 0.04", "W 2.79 0.04 0.04", "W -1.79 -1.27 -2.10", "W 1.82 1.28 -2.12", "W -1.77 2.52 -0.01", "W 1.84 -2.54 0.02"]}, {"site": 2, "place": "in the edge", "nearest_atoms": "2 W beneath the surface at 2.52 to 3.00 Å, 2 W of the foot at 2.67 to 2.97 Å, 2 W of the terrace at 2.71 to 3.02 Å and 2 W of the edge at 2.75 to 2.82 Å", "beyond_the_edge_ang": -0.13, "above_the_edge_ang": -0.21, "energy_relative_to_that_in_the_terrace_eV": {"r²SCAN+rVV10": -0.5, "PBEsol": -0.47, "RPBE": -0.45}, "neighbours_from_the_guest_ang": ["W 0.83 -1.18 -2.07", "W -1.03 1.47 -1.98", "W -0.99 -2.51 0.12", "W 2.75 0.02 0.04", "W -2.82 -0.03 0.05", "W 1.71 1.41 -1.98", "W -1.89 -1.15 -2.02", "W 1.75 -2.47 0.09"]}, {"site": 3, "place": "in the foot", "nearest_atoms": "2 W of the foot at 2.67 to 2.81 Å, 2 W of the terrace at 2.68 to 2.97 Å, 2 W of the edge at 2.70 to 2.95 Å and 4 W beneath the surface at 2.73 to 3.20 Å", "beyond_the_edge_ang": 1.44, "above_the_edge_ang": -2.11, "energy_relative_to_that_in_the_terrace_eV": {"r²SCAN+rVV10": 0.72, "PBEsol": 0.69, "RPBE": 0.67}, "change_in_the_work_function_eV": {"PBEsol": -0.02}, "neighbours_from_the_guest_ang": ["W -2.67 -0.12 -0.12", "W 1.06 2.45 -0.21", "W 1.12 -1.58 1.88", "W -0.83 1.14 -2.34", "W 2.80 -0.13 -0.08", "W -0.79 -2.70 -0.15", "W 0.99 -1.42 -2.36", "W -1.66 -1.52 1.90", "W -1.69 2.43 -0.20", "W 1.89 1.13 -2.33", "W -1.72 -1.41 -2.34", "W 1.94 -2.74 -0.18"]}, {"site": 4, "place": "added against the step", "nearest_atoms": "2 W of the foot at 2.46 to 2.79 Å, 1 W of the terrace at 2.63 Å and 1 W of the edge at 2.66 Å", "beyond_the_edge_ang": 2.4, "above_the_edge_ang": -0.3, "energy_relative_to_that_in_the_terrace_eV": {"r²SCAN+rVV10": -0.68, "PBEsol": -0.66, "RPBE": -0.69}, "change_in_the_work_function_eV": {"PBEsol": -0.03}, "neighbours_from_the_guest_ang": ["W 1.01 -1.11 -1.95", "W -0.85 1.50 -1.98", "W -0.81 -2.53 0.16", "W -1.77 -1.07 -1.87", "W 1.88 1.46 -1.98", "W 1.93 -2.47 0.13"]}, {"site": 5, "place": "added on the terrace", "nearest_atoms": "3 W of the terrace at 2.50 to 2.71 Å", "above_the_terrace's_plane_ang": 1.81, "energy_relative_to_that_in_the_terrace_eV": {"r²SCAN+rVV10": -0.14, "PBEsol": -0.12, "RPBE": -0.29}, "change_in_the_work_function_eV": {"PBEsol": -0.2}, "neighbours_from_the_guest_ang": ["W -1.15 1.17 -1.88", "W 0.76 -1.47 -1.89", "W 1.62 1.14 -1.84", "W -1.99 -1.43 -1.86"]}], "clean_slab_in_PBEsol": {"work_function_eV": 4.7, "atom_of_the_terrace": {"neighbours_within_3.3_ang": 10, "filled_d_states'_centre_relative_to_the_Fermi_level_eV": -2.42}, "atom_of_the_foot": {"neighbours_within_3.3_ang": 12, "filled_d_states'_centre_relative_to_the_Fermi_level_eV": -2.63}, "atom_of_the_edge": {"neighbours_within_3.3_ang": 8, "filled_d_states'_centre_relative_to_the_Fermi_level_eV": -2.23}}, "bulk_lattices_ang": {"r²SCAN+rVV10": {"a": 3.168}, "PBEsol": {"a": 3.156}, "RPBE": {"a": 3.198}}, "run_times": ["r²SCAN+rVV10 fit of a bulk lattice, in VASP (1 atoms): 93 s on 16 vCPUs (AMD EPYC).", "PBEsol fit of a bulk lattice, in VASP (1 atoms): 35 s on 16 vCPUs (AMD EPYC).", "RPBE fit of a bulk lattice, in VASP (1 atoms): 32 s on 16 vCPUs (AMD EPYC).", "PBEsol relaxation of a slab, in VASP (23 atoms): 814 s on 16 vCPUs (AMD EPYC).", "PBEsol relaxation of a slab, in VASP, 5 runs (69 to 70 atoms): 1,031 to 3,333 s each on 32 vCPUs (AMD EPYC, Intel Xeon).", "PBEsol single point of a slab, in VASP, 7 runs (69 to 70 atoms): 1,054 to 1,709 s each on 32 vCPUs (AMD EPYC, Intel Xeon).", "r²SCAN+rVV10 single point of a slab, in VASP, 5 runs (69 to 70 atoms): 1,452 to 2,407 s each on 32 vCPUs (AMD EPYC, Intel Xeon).", "RPBE single point of a slab, in VASP, 5 runs (69 to 70 atoms): 1,316 to 2,026 s each on 32 vCPUs (AMD EPYC, Intel Xeon)."]}